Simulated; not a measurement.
{"material": "I-42d AgAlS₂(101) on Ima2 Sr₂In₂O₅(100)", "family": "junctions of semiconductors and insulators", "design": {"substrate": "Sr2In2O5", "film": "AgAlS2", "fit": 1}, "method": "One abrupt interface between two stoichiometric slabs in vacuum, at 0 K, with the film strained to the substrate. Indices are on the axes of each space group's standard setting. Each crystal was relaxed beforehand in r²SCAN+rVV10 in VASP. The learned potential PET-MAD ranked its faces and endings, and with D3 chose the arrangement, and but for magnetic metals and some other magnets set the film's thinning and inner displacements and each slab's far face, which DFT holds as they are. r²SCAN+rVV10 in our DFT code (PAW, 480 eV, dipole correction) relaxed up to 6 Å on each side of the interface, and the same atoms of each slab alone, for up to three pairs of endings. The values are those of the pair with the highest work of separation less the cost of its two cuts, which is the potential's less what the bare slabs gain in DFT. Band edges are those of the unstrained bulk crystals in HSE06, plus any spin–orbit shift from r²SCAN in VASP, lined up by the atoms' potentials in each slab's middle, and followed to the interface along any field there.", "check_against_measurements": {"summary": "The valence offsets were compared with published measurements on 103 pairs, whatever face was measured, and the conduction offsets on 40, many of them derived from measured gaps. They were 0.91 and 0.93 eV off (root mean square). Half of the valence offsets were within 0.38 eV, but 19 missed by over 1 eV, and the worst by 3.9 eV. Sorted afterwards, those with a face that is said to be made neutral by a partly filled plane, or with a warning of a field, did no better than predicting no change, and those with a gap of over 6 eV were about 1.2 eV off. The work and the dipole are unchecked. About a fifth of the library was added after this comparison: most of its magnets, ordered alloys and semimetals, every crystal of over 24 atoms, and those with Pr, Nd or a noble gas.", "properties": {"valence offset": {"bar": "missed, with a mean error in a change of 0.92 eV, against a bar of 0.35 and 1.76 for predicting no change", "least_change_taken_as_resolved": "0.95 eV"}, "conduction offset": {"bar": "missed, with a mean error in a change of 0.70 eV, against a bar of 0.35 and 1.42 for predicting no change", "least_change_taken_as_resolved": "0.95 eV"}}}, "known_limit": "Our DFT code often warns that a k-mesh, which is shifted off Γ, lacks the crystal's symmetry. For 107 bulk crystals with that warning, the HSE06 gaps were within 0.1 eV of VASP's. Its effect on the slabs is untested.", "warnings": ["Nothing tests how far the two crystals would react in time, or whether this interface could be grown. Other faces, endings or oxygen contents can give very different values."], "caution": "Some of these results are doubtful; see the notes after them.", "substrate": {"formula": "Sr2In2O5", "space_group": "Ima2", "lattice_lengths_A": [15.853, 6.059, 5.819], "face": "(100)", "cells_in_the_ending": 1, "outer_planes_before_relaxing": "InO, O₂ at 1.8 Å, Sr₂ at 2.3 Å (the cut goes through a plane of In₂O₂, and leaves it partly filled, with InO)", "on_the_relaxed_bare_face": "each element's outermost atom lies at a depth of 0.0 Å for O, 0.5 Å for In and 1.3 Å for Sr", "hse06_gap_eV": 2.3, "r2scan_rvv10_gap_without_spin_orbit_coupling_eV": 1.4, "spin_orbit_coupling_included": true, "bare_ionisation_energy_eV": 5.99, "bare_electron_affinity_eV": 3.69}, "film": {"formula": "AgAlS2", "space_group": "I-42d", "lattice_lengths_A": [5.707, 5.707, 10.278], "face": "(101)", "cells_in_the_ending": 1, "outer_planes_before_relaxing": "S, Al at 0.4 Å, S at 1.0 Å, Al at 1.7 Å", "on_the_relaxed_bare_face": "each element's outermost atom lies at a depth of 0.0 Å for S, 1.0 Å for Al and 2.7 Å for Ag", "note": "The lattice lengths are the unstrained crystal's, and the bare levels the strained film's.", "hse06_gap_eV": 3.19, "r2scan_rvv10_gap_without_spin_orbit_coupling_eV": 2.51, "spin_orbit_coupling_included": true, "bare_ionisation_energy_eV": 7.04, "bare_electron_affinity_eV": 3.84}, "fit": "2 cells of AgAlS₂(101) on 2 of Sr₂In₂O₅(100), with [010] along [001], in 70.5 Å² and 172 atoms; the film is strained by +3.1% and +2.0% in the plane and −2.6% along its normal", "values": {"valence_offset_eV": -0.52, "conduction_offset_eV": 0.38, "work_of_separation_J_per_m2": 1.85, "shortest_distance_across_A": 1.73, "interface_dipole_eV": 0.53, "alignment": "straddling (type I), with the lower conduction edge in Sr₂In₂O₅ and the higher valence edge in Sr₂In₂O₅"}, "standard_errors": {}, "definitions": {"valence_offset_eV": "The film's valence edge less the substrate's.", "conduction_offset_eV": "The film's conduction edge less the substrate's.", "work_of_separation_J_per_m2": "The energy to part the interface into two relaxed slabs, with the film still strained.", "shortest_distance_across_A": "The shortest distance between an atom of the substrate and one of the film.", "interface_dipole_eV": "How far joining raises the film's levels against the substrate's, from where a common vacuum level puts them."}, "search": ["the learned potential PET-MAD, with D3's dispersion, relaxed 64 placings of 2 pairs of endings, and has a work of separation of 2.31 J/m² for this one", "Sr₂In₂O₅ ends, before relaxing and in one cell of its face, in InO, O₂ at 1.8 Å, Sr₂ at 2.3 Å (the cut goes through a plane of In₂O₂, and leaves it partly filled, with InO)", "AgAlS₂ ends, before relaxing and in one cell of its face, in S, Al at 0.4 Å, S at 1.0 Å, Al at 1.7 Å"], "other_endings": ["in the same DFT with AgAlS₂ ending in Ag, S at 0.6 Å, Ag at 1.2 Å, S at 2.1 Å, which ranks 1.22 J/m² behind: valence offset −0.11 eV, conduction offset +0.78 eV, dipole +0.59 eV and work of separation 0.63 J/m², with a bare ionisation energy of 6.69 eV for AgAlS₂ and Ag–O nearest across (its joined cell's furthest atom, of O, moved 1.99 Å; less sure, for a field in a slab, states deep in a bare slab's gap, a rearranged joined cell, a rearranged bare slab and the start of a reaction or of mixing)"], "bonding": "shortest distance across 1.73 Å (Al–O, the film's atom first); contacts within 1.17 times their covalent radii and 0.7 Å of both atoms' shortest: Al–O 4.3 per nm² at 1.73–1.76 Å, S–In 5.7 per nm² at 2.49–2.65 Å", "structure": {"cell_A": [[5.819, 0.0, 0.0], [0.0, 12.118, 0.0], [0.0, 0.0, 57.6]], "symbols": "In O O O Sr Sr O O In In O O Sr Sr O O In In O O O O Sr Sr O O In In O O Sr Sr O O In In O O O O Sr Sr O O In In O O Sr Sr O O In O In O O O Sr Sr O O In In O O Sr Sr O O In In O O O O Sr Sr O O In In O O Sr Sr O O In In O O O O Sr Sr O O In In O O Sr Sr O O In O Ag S Ag S Al S Al S Ag S Ag S Al S Al S Ag S Ag S Al S Al S Ag S Ag S Al S Al S Ag S Ag S Al S Al S Ag S Ag S Al S Al S Ag S Ag S Al S Al S Ag S Ag S Al S Al S", "substrate_atoms": 108, "positions_from_the_learned_potential_A": [[2.84, 5.62, 7.53], [2.9, 3.75, 7.19], [2.64, 0.56, 9.21], [5.49, 2.57, 9.4], [0.0, 0.28, 9.88], [3.04, 2.96, 9.59], [1.44, 4.58, 11.21], [4.34, 4.66, 11.23], [2.86, 0.04, 11.56], [5.77, 3.07, 11.42], [1.4, 1.53, 11.76], [4.33, 1.49, 11.84], [0.03, 5.91, 13.18], [2.94, 3.17, 13.18], [2.61, 5.58, 13.67], [5.52, 3.51, 13.67], [0.19, 2.65, 15.45], [3.1, 0.38, 15.45], [2.28, 2.32, 15.45], [5.19, 0.71, 15.45], [5.52, 3.51, 17.22], [2.61, 5.58, 17.22], [2.94, 3.17, 17.71], [0.03, 5.91, 17.71], [4.34, 1.48, 19.14], [1.43, 1.55, 19.14], [5.77, 3.03, 19.41], [2.86, 0.0, 19.41], [4.34, 4.58, 19.68], [1.43, 4.51, 19.68], [2.94, 2.89, 21.11], [0.03, 0.14, 21.11], [5.52, 2.55, 21.6], [2.61, 0.48, 21.6], [3.1, 5.68, 23.37], [0.19, 3.41, 23.37], [5.19, 5.35, 23.37], [2.28, 3.74, 23.37], [2.61, 0.48, 25.14], [5.52, 2.55, 25.14], [0.07, 0.18, 25.71], [2.97, 2.86, 25.64], [1.55, 4.44, 27.0], [4.43, 4.8, 27.1], [2.88, 12.04, 27.35], [5.76, 3.1, 27.31], [1.31, 1.34, 27.7], [4.16, 1.67, 27.58], [5.56, 5.83, 29.2], [2.65, 3.21, 29.09], [2.98, 5.68, 29.63], [0.07, 3.37, 29.39], [2.74, 11.73, 31.07], [3.33, 1.68, 31.08], [2.84, 11.68, 7.53], [2.9, 9.81, 7.19], [2.64, 6.62, 9.21], [5.49, 8.63, 9.4], [0.0, 6.33, 9.88], [3.04, 9.02, 9.59], [1.44, 10.64, 11.21], [4.34, 10.72, 11.23], [2.86, 6.1, 11.56], [5.77, 9.13, 11.42], [1.4, 7.59, 11.76], [4.33, 7.55, 11.84], [0.03, 11.97, 13.18], [2.94, 9.23, 13.18], [2.61, 11.64, 13.67], [5.52, 9.57, 13.67], [0.19, 8.71, 15.45], [3.1, 6.44, 15.45], [2.28, 8.38, 15.45], [5.19, 6.77, 15.45], [5.52, 9.57, 17.22], [2.61, 11.64, 17.22], [2.94, 9.23, 17.71], [0.03, 11.97, 17.71], [4.34, 7.54, 19.14], [1.43, 7.61, 19.14], [5.77, 9.09, 19.41], [2.86, 6.06, 19.41], [4.34, 10.64, 19.68], [1.43, 10.57, 19.68], [2.94, 8.94, 21.11], [0.03, 6.2, 21.11], [5.52, 8.61, 21.6], [2.61, 6.54, 21.6], [3.1, 11.74, 23.37], [0.19, 9.47, 23.37], [5.19, 11.41, 23.37], [2.28, 9.8, 23.37], [2.61, 6.54, 25.14], [5.52, 8.61, 25.14], [0.07, 6.19, 25.63], [2.87, 8.96, 25.62], [1.48, 10.36, 27.25], [4.33, 10.68, 26.63], [2.81, 6.11, 27.36], [5.63, 9.14, 27.2], [1.14, 7.44, 27.68], [4.1, 7.81, 27.76], [5.48, 0.88, 29.53], [2.49, 9.04, 29.16], [3.58, 11.37, 29.28], [1.06, 10.51, 30.81], [2.46, 6.2, 31.53], [1.1, 7.72, 31.09], [2.59, 7.61, 49.94], [0.76, 9.0, 50.41], [2.41, 10.36, 49.12], [4.34, 6.64, 48.69], [5.74, 8.48, 48.43], [4.51, 10.31, 47.75], [5.65, 0.06, 47.14], [1.29, 7.82, 46.71], [2.72, 9.82, 45.98], [1.04, 11.65, 45.31], [5.59, 7.45, 44.65], [4.21, 9.48, 43.9], [5.64, 11.2, 43.47], [1.58, 7.01, 42.88], [2.73, 8.89, 42.29], [1.29, 10.6, 41.86], [5.59, 6.57, 41.1], [3.95, 8.44, 40.45], [5.59, 10.31, 39.79], [1.3, 6.28, 39.04], [2.73, 8.0, 38.61], [1.58, 9.87, 38.02], [2.73, 11.75, 37.43], [4.13, 7.33, 36.96], [5.68, 9.2, 36.25], [4.09, 11.16, 35.74], [2.69, 7.02, 34.76], [1.26, 9.07, 34.09], [2.88, 10.59, 33.97], [4.45, 6.47, 32.99], [0.57, 9.22, 31.88], [4.11, 9.85, 32.21], [5.5, 1.55, 49.94], [3.67, 2.94, 50.41], [5.32, 4.3, 49.12], [1.43, 0.59, 48.69], [2.83, 2.42, 48.43], [1.6, 4.25, 47.75], [2.74, 6.12, 47.14], [4.2, 1.76, 46.71], [5.63, 3.76, 45.98], [3.95, 5.59, 45.31], [2.68, 1.39, 44.65], [1.3, 3.42, 43.9], [2.73, 5.14, 43.47], [4.49, 0.96, 42.88], [5.64, 2.83, 42.29], [4.2, 4.54, 41.86], [2.68, 0.51, 41.1], [1.04, 2.38, 40.45], [2.68, 4.25, 39.79], [4.21, 0.22, 39.04], [5.64, 1.94, 38.61], [4.49, 3.81, 38.02], [5.64, 5.69, 37.43], [1.32, 1.35, 37.0], [2.64, 3.44, 36.26], [0.97, 5.25, 35.54], [5.61, 0.92, 34.98], [4.22, 2.89, 34.25], [5.53, 4.64, 33.75], [1.71, 0.4, 33.37], [2.8, 2.28, 32.62], [1.29, 4.0, 32.23]], "relaxed_positions_A": [[2.84, 5.62, 7.53], [2.9, 3.75, 7.19], [2.64, 0.56, 9.21], [5.49, 2.57, 9.4], [0.0, 0.28, 9.88], [3.04, 2.96, 9.59], [1.44, 4.58, 11.21], [4.34, 4.66, 11.23], [2.86, 0.04, 11.56], [5.77, 3.07, 11.42], [1.4, 1.53, 11.76], [4.33, 1.49, 11.84], [0.03, 5.91, 13.18], [2.94, 3.17, 13.18], [2.61, 5.58, 13.67], [5.52, 3.51, 13.67], [0.19, 2.65, 15.45], [3.1, 0.38, 15.45], [2.28, 2.32, 15.45], [5.19, 0.71, 15.45], [5.52, 3.51, 17.22], [2.61, 5.58, 17.22], [2.94, 3.17, 17.71], [0.03, 5.91, 17.71], [4.34, 1.48, 19.14], [1.43, 1.55, 19.14], [5.77, 3.03, 19.41], [2.86, 0.0, 19.41], [4.34, 4.58, 19.68], [1.43, 4.51, 19.68], [2.94, 2.89, 21.11], [0.03, 0.14, 21.11], [5.52, 2.55, 21.6], [2.61, 0.48, 21.6], [3.1, 5.68, 23.37], [0.19, 3.41, 23.37], [5.19, 5.35, 23.37], [2.28, 3.74, 23.37], [2.61, 0.48, 25.14], [5.52, 2.55, 25.14], [0.07, 0.18, 25.69], [2.97, 2.86, 25.62], [1.56, 4.43, 27.0], [4.44, 4.8, 27.1], [2.89, 12.04, 27.34], [5.76, 3.1, 27.3], [1.31, 1.34, 27.69], [4.16, 1.67, 27.58], [5.58, 5.83, 29.19], [2.66, 3.2, 29.08], [2.99, 5.68, 29.62], [0.06, 3.36, 29.39], [2.73, 11.73, 31.07], [3.31, 1.69, 31.09], [2.84, 11.68, 7.53], [2.9, 9.81, 7.19], [2.64, 6.62, 9.21], [5.49, 8.63, 9.4], [0.0, 6.33, 9.88], [3.04, 9.02, 9.59], [1.44, 10.64, 11.21], [4.34, 10.72, 11.23], [2.86, 6.1, 11.56], [5.77, 9.13, 11.42], [1.4, 7.59, 11.76], [4.33, 7.55, 11.84], [0.03, 11.97, 13.18], [2.94, 9.23, 13.18], [2.61, 11.64, 13.67], [5.52, 9.57, 13.67], [0.19, 8.71, 15.45], [3.1, 6.44, 15.45], [2.28, 8.38, 15.45], [5.19, 6.77, 15.45], [5.52, 9.57, 17.22], [2.61, 11.64, 17.22], [2.94, 9.23, 17.71], [0.03, 11.97, 17.71], [4.34, 7.54, 19.14], [1.43, 7.61, 19.14], [5.77, 9.09, 19.41], [2.86, 6.06, 19.41], [4.34, 10.64, 19.68], [1.43, 10.57, 19.68], [2.94, 8.94, 21.11], [0.03, 6.2, 21.11], [5.52, 8.61, 21.6], [2.61, 6.54, 21.6], [3.1, 11.74, 23.37], [0.19, 9.47, 23.37], [5.19, 11.41, 23.37], [2.28, 9.8, 23.37], [2.61, 6.54, 25.14], [5.52, 8.61, 25.14], [0.07, 6.18, 25.62], [2.89, 8.96, 25.6], [1.5, 10.35, 27.24], [4.34, 10.68, 26.64], [2.82, 6.11, 27.35], [5.64, 9.14, 27.19], [1.15, 7.44, 27.67], [4.12, 7.8, 27.77], [5.48, 0.88, 29.52], [2.5, 9.03, 29.15], [3.57, 11.38, 29.28], [1.06, 10.5, 30.82], [2.46, 6.19, 31.52], [1.11, 7.72, 31.09], [2.59, 7.6, 49.96], [0.76, 8.99, 50.43], [2.41, 10.35, 49.14], [4.34, 6.64, 48.71], [5.74, 8.47, 48.45], [4.51, 10.3, 47.77], [5.65, 0.06, 47.16], [1.29, 7.81, 46.73], [2.72, 9.81, 46.0], [1.04, 11.64, 45.33], [5.59, 7.44, 44.67], [4.21, 9.48, 43.92], [5.64, 11.19, 43.49], [1.58, 7.01, 42.9], [2.73, 8.88, 42.31], [1.29, 10.59, 41.88], [5.59, 6.56, 41.12], [3.95, 8.44, 40.47], [5.59, 10.3, 39.81], [1.3, 6.27, 39.06], [2.73, 7.99, 38.63], [1.58, 9.86, 38.04], [2.73, 11.74, 37.45], [4.14, 7.32, 36.98], [5.68, 9.21, 36.25], [4.08, 11.16, 35.75], [2.72, 7.03, 34.79], [1.26, 9.05, 34.1], [2.87, 10.59, 33.98], [4.45, 6.47, 32.99], [0.58, 9.2, 31.87], [4.12, 9.88, 32.23], [5.5, 1.54, 49.96], [3.67, 2.93, 50.43], [5.32, 4.29, 49.14], [1.43, 0.58, 48.71], [2.83, 2.41, 48.45], [1.6, 4.24, 47.77], [2.74, 6.12, 47.16], [4.2, 1.75, 46.73], [5.63, 3.75, 46.0], [3.95, 5.58, 45.33], [2.68, 1.39, 44.67], [1.3, 3.42, 43.92], [2.73, 5.13, 43.49], [4.49, 0.95, 42.9], [5.64, 2.82, 42.31], [4.2, 4.54, 41.88], [2.68, 0.5, 41.12], [1.04, 2.38, 40.47], [2.68, 4.24, 39.81], [4.21, 0.21, 39.06], [5.64, 1.93, 38.63], [4.49, 3.8, 38.04], [5.64, 5.68, 37.45], [1.32, 1.34, 37.02], [2.64, 3.44, 36.25], [0.97, 5.25, 35.56], [5.6, 0.91, 35.0], [4.22, 2.88, 34.26], [5.52, 4.65, 33.76], [1.7, 0.4, 33.38], [2.79, 2.29, 32.63], [1.28, 4.02, 32.24]], "largest_force_eV_per_A": 0.056}, "notes_on_the_results": {"warnings": ["The slab of Sr₂In₂O₅ carries a field, by which its levels are put 0.14 eV lower at the interface than in its middle. The values are less sure for that.", "Alone, the slab of Sr₂In₂O₅ has states deep in its gap, as a face that isn't fully reconstructed does. Its bare levels, the dipole and the work may therefore be far from a real surface's, and so may the line-up where the crystals hardly bond.", "The joined cell has rearranged, moving an atom of O in Sr₂In₂O₅ by 2.1 Å and an atom of Al in AgAlS₂ by 1.2 Å, and another search could end elsewhere.", "Alone, the slab of Sr₂In₂O₅ has rearranged, moving an atom of O by 3.3 Å. Its bare levels are that slab's, and the work is measured against it."]}, "run_times": ["structure search with the learned potential PET-MAD and D3 (172 atoms): 760 s on 16 vCPUs (AMD EPYC).", "r²SCAN+rVV10 potentials and edges of a bulk crystal in our DFT code, 2 runs (8 to 18 atoms): 5 to 13 s each on 16 vCPUs (AMD EPYC).", "HSE06 band edges of a bulk crystal in our DFT code (18 atoms): 15 s on 60 vCPUs (AMD EPYC).", "HSE06 band edges of a bulk crystal in our DFT code (8 atoms): 9 s on 16 vCPUs (AMD EPYC).", "r²SCAN+rVV10 relaxation of a slab in our DFT code, 5 runs (64 to 172 atoms): 82 to 950 s each on 16 vCPUs (Intel Xeon).", "r²SCAN+rVV10 single point of a slab in our DFT code, 5 runs (64 to 172 atoms): 50 to 792 s each on 16 vCPUs (Intel Xeon)."]}